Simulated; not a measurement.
{"series": "Ordered monolayers: R = butyl; bare monoclinic ZrO₂(001); 2.48 molecules per nm²", "what_changes": "the head", "about": "These values are gathered from the members' own records, and the series may have further members that aren't given here. A pair of members is compared in the methods that have both. The methods disagree on it if two put it in opposite orders, each by more than any stated margin, and it's otherwise too close to tell if one is within that margin. Signs are counted likewise. A percentage is null where the mean size is within the margin. Agreement between methods doesn't show that they're right.", "quantities": [{"quantity": "the energy of the equation, per molecule, in eV", "methods_and_checks": ["Plane-wave PAW DFT in VASP 6.6.1, at 0 K with no vibrations. rev-vdW-DF2 relaxed the structures, and r²SCAN+rVV10, optB88-vdW and BEEF-vdW are single points on those. These calculations missed our marks against measured monolayers, as their changes of work function are off by 69 to 87%, mostly too negative, and their energies are unchecked. A second, harder search of 55 random layers found a packing over 0.1 eV lower for 3 of them, by up to 0.3 eV (16%). It moved their changes of work function, which depend strongly on the packing, by about 0.14 eV (12%) on average, and by up to 1.6 eV."], "members": [{"member": "R–COOH → RCOO* + H*", "note": "One of the face's O has moved by 2.1 Å under the layer, and the values include that change of the face.", "rev-vdW-DF2": -2.64, "r²SCAN+rVV10": -2.9, "optB88-vdW": -2.91, "BEEF-vdW": -2.13}, {"member": "R–NH₂ → RNH₂*", "note": "One of the face's O has moved by 1.7 Å under the layer, and the values include that change of the face.", "rev-vdW-DF2": -1.81, "r²SCAN+rVV10": -1.9, "optB88-vdW": -2.03, "BEEF-vdW": -1.43}, {"member": "R–OH → RO* + H*", "rev-vdW-DF2": -2.23, "r²SCAN+rVV10": -2.41, "optB88-vdW": -2.44, "BEEF-vdW": -1.74}, {"member": "R–PO(OH)₂ → RPO₃H* + H*", "note": "Protons moved as it relaxed. In each cell the molecules have given 4 to the face, where by the equation they give 2. The values are of the relaxed structure. One of the face's O has moved by 2.8 Å under the layer, and the values include that change of the face.", "rev-vdW-DF2": -3.76, "r²SCAN+rVV10": -4.18, "optB88-vdW": -4.04, "BEEF-vdW": -2.88}, {"member": "R–SH → RS* + H*", "rev-vdW-DF2": -1.74, "r²SCAN+rVV10": -1.93, "optB88-vdW": -1.91, "BEEF-vdW": -1.32}, {"member": "R–SO₃H → RSO₃* + H*", "note": "One of the face's O has moved by 2.1 Å under the layer, and the values include that change of the face.", "rev-vdW-DF2": -2.94, "r²SCAN+rVV10": -3.26, "optB88-vdW": -3.24, "BEEF-vdW": -2.44}], "agreement": {"margin": 0.1, "all methods": {"on_each_member's_sign": {"agree": 6, "disagree": 0}, "on_each_pair's_order": {"agree": 14, "disagree": 0, "too_close_to_tell": 1}}, "r²SCAN+rVV10 against rev-vdW-DF2": {"on_each_member's_sign": {"agree": 6, "disagree": 0}, "on_each_pair's_order": {"agree": 14, "disagree": 0, "too_close_to_tell": 1}, "mean_difference": -0.243, "mean_absolute_difference_as_percent_of_the_mean_size": 9.7, "mean_absolute_difference_in_changes_between_members_as_percent_of_their_mean_size": 15.4}, "optB88-vdW against rev-vdW-DF2": {"on_each_member's_sign": {"agree": 6, "disagree": 0}, "on_each_pair's_order": {"agree": 14, "disagree": 0, "too_close_to_tell": 1}, "mean_difference": -0.242, "mean_absolute_difference_as_percent_of_the_mean_size": 9.6, "mean_absolute_difference_in_changes_between_members_as_percent_of_their_mean_size": 6.5}, "BEEF-vdW against rev-vdW-DF2": {"on_each_member's_sign": {"agree": 6, "disagree": 0}, "on_each_pair's_order": {"agree": 14, "disagree": 0, "too_close_to_tell": 1}, "mean_difference": 0.53, "mean_absolute_difference_as_percent_of_the_mean_size": 21.0, "mean_absolute_difference_in_changes_between_members_as_percent_of_their_mean_size": 20.0}}}, {"quantity": "the change of work function, in eV", "methods_and_checks": ["Plane-wave PAW DFT in VASP 6.6.1, at 0 K with no vibrations. rev-vdW-DF2 relaxed the structures, and r²SCAN+rVV10, optB88-vdW and BEEF-vdW are single points on those. These calculations missed our marks against measured monolayers, as their changes of work function are off by 69 to 87%, mostly too negative, and their energies are unchecked. A second, harder search of 55 random layers found a packing over 0.1 eV lower for 3 of them, by up to 0.3 eV (16%). It moved their changes of work function, which depend strongly on the packing, by about 0.14 eV (12%) on average, and by up to 1.6 eV."], "members": [{"member": "R–COOH → RCOO* + H*", "note": "One of the face's O has moved by 2.1 Å under the layer, and the values include that change of the face.", "rev-vdW-DF2": -1.82, "r²SCAN+rVV10": -1.85, "optB88-vdW": -1.83, "BEEF-vdW": -1.77}, {"member": "R–NH₂ → RNH₂*", "note": "One of the face's O has moved by 1.7 Å under the layer, and the values include that change of the face.", "rev-vdW-DF2": -1.85, "r²SCAN+rVV10": -1.88, "optB88-vdW": -1.86, "BEEF-vdW": -1.85}, {"member": "R–OH → RO* + H*", "rev-vdW-DF2": -1.34, "r²SCAN+rVV10": -1.34, "optB88-vdW": -1.34, "BEEF-vdW": -1.3}, {"member": "R–PO(OH)₂ → RPO₃H* + H*", "note": "Protons moved as it relaxed. In each cell the molecules have given 4 to the face, where by the equation they give 2. The values are of the relaxed structure. One of the face's O has moved by 2.8 Å under the layer, and the values include that change of the face.", "rev-vdW-DF2": -2.08, "r²SCAN+rVV10": -2.1, "optB88-vdW": -2.08, "BEEF-vdW": -1.99}, {"member": "R–SH → RS* + H*", "rev-vdW-DF2": -1.08, "r²SCAN+rVV10": -1.08, "optB88-vdW": -1.08, "BEEF-vdW": -1.03}, {"member": "R–SO₃H → RSO₃* + H*", "note": "One of the face's O has moved by 2.1 Å under the layer, and the values include that change of the face.", "rev-vdW-DF2": -1.34, "r²SCAN+rVV10": -1.34, "optB88-vdW": -1.35, "BEEF-vdW": -1.28}], "agreement": {"margin": 0.3, "all methods": {"on_each_member's_sign": {"agree": 6, "disagree": 0}, "on_each_pair's_order": {"agree": 9, "disagree": 0, "too_close_to_tell": 6}}, "r²SCAN+rVV10 against rev-vdW-DF2": {"on_each_member's_sign": {"agree": 6, "disagree": 0}, "on_each_pair's_order": {"agree": 9, "disagree": 0, "too_close_to_tell": 6}, "mean_difference": -0.0133, "mean_absolute_difference_as_percent_of_the_mean_size": 0.8, "mean_absolute_difference_in_changes_between_members_as_percent_of_their_mean_size": 3.7}, "optB88-vdW against rev-vdW-DF2": {"on_each_member's_sign": {"agree": 6, "disagree": 0}, "on_each_pair's_order": {"agree": 9, "disagree": 0, "too_close_to_tell": 6}, "mean_difference": -0.005, "mean_absolute_difference_as_percent_of_the_mean_size": 0.3, "mean_absolute_difference_in_changes_between_members_as_percent_of_their_mean_size": 1.3}, "BEEF-vdW against rev-vdW-DF2": {"on_each_member's_sign": {"agree": 6, "disagree": 0}, "on_each_pair's_order": {"agree": 9, "disagree": 0, "too_close_to_tell": 6}, "mean_difference": 0.0483, "mean_absolute_difference_as_percent_of_the_mean_size": 3.0, "mean_absolute_difference_in_changes_between_members_as_percent_of_their_mean_size": 7.3}}}]}